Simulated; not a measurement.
{"film": "amorphous In–Sb oxide (In:Sb = 5:1)", "defect": "an oxygen vacancy", "series": "Oxygen vacancies in amorphous In–Sb oxide (In:Sb = 5:1), from site to site", "method": "Plane-wave PAW DFT in our DFT code, at the one k-point (¼, ¼, ¼) and at the film's own fixed lattice. r²SCAN found the structures, with the middle of a smooth cutoff at 330 eV in the searches and then at 540 eV. HSE06, DD-PBE0 and HISS are single points at those structures, at 510 eV. DD-PBE0 has 1/ε∞ = 0.25 of exact exchange, by the film's calculated ε∞, and HISS is a double range-separated hybrid. An even number of electrons was relaxed without spin, and then tested for a lower magnetic state in r²SCAN, but in the hybrids only at saddles with a narrow gap. \"HSE06, relaxed\" is no single point, but has each structure converged again in HSE06. At each charge DFT relaxed starting structures about the site, and for a full shell that stayed there a learned potential proposed more. The lowest form at the site was taken, which needn't be the lowest in the cell. Where hops were searched, it then settled, step by step, into any lower minimum that it reaches with its electrons kept, either over less than 0.2 eV or, if that minimum is no hop away, by a way no higher than its lowest hop. Values are for the settled form unless they say otherwise. A vacancy lies at that O site of the perfect film which is left over when all O are matched to those by the least movement, so it can move while trapped electrons stay on some of the same metals. An ionised one often settles at another site, and its main level then includes that move. Annealing, which wasn't done, would let an ionised one find lower sites and the glass close up further about it, and so raise its levels. Where no other start held two electrons, some moved metals or an O by 1 to 3 Å to make room for them, and how fast such a form arises is unknown. A hop moves an O or H by over 1.5 Å to another site, or changes what an H is bonded to. It keeps any trapped electrons at every minimum and saddle on its way, and in r²SCAN has a barrier back of at least 0.15 eV. Its barrier is r²SCAN's highest saddle over the start, with no zero-point energy or correction for images. Where it has several, those within 0.1 eV of that one were tested too, and some lower ones, as where its prefactor is large. Its rate adds the waiting time over any of them that lengthens the wait by a quarter or more in some method. An untested one may still be the slowest. A rate is along that one way, and counts no time in any minimum but the start. A hop's end may fall further. A single hop may be undone, so these aren't the activation energies of diffusion. Climbing-image nudged elastic bands (NEBs) ran towards the likeliest neighbouring minima. A saddle was sought at each hump, and any that converged was relaxed down both sides, until saddles, or NEBs with no hump, joined the two ends, or a few rounds had run. The lowest hops found are given, with each sort of end in turn. Rates are from harmonic transition-state theory with quantum modes and no thermal expansion, times Skodje and Truhlar's tunnelling factor for a parabolic barrier. A prefactor is one saddle's rate divided by exp(−barrier/kT), so it includes the zero-point energy, which the barrier leaves out. Every method's rate has r²SCAN's prefactor, in which any other mode within 15 cm⁻¹ of zero counts as 15. The modes are the whole cell's, at the lower cutoff. Structures and charges are r²SCAN's. A metal counts as bonded to O and to H within 2.65 and 2.45 Å for In and 2.55 and 2.25 Å for Sb. A bond to O is broken or made if it passes that by 0.15 Å on both sides. Coordinates are in Å from the O, the vacant site, the H or the middle of two H.", "film's_making": "The film is modelled by 6 cubic and periodic cells of 160 atoms, with no surface and no hydrogen of their own. They're fully oxidised (In at +3, Sb at +5), so no cation dopes them, and they have no carriers. A learned potential cooled each from a melt, at 30 K/ps from 1,900 to 700 K, at no pressure. Its cations began mixed at random, and cells so small can't show whether they would separate. 4 more of this film's cells were dropped for an O–O bond. r²SCAN relaxed the cells to zero pressure, though a cube keeps a shear stress, mostly of 1 to 2 GPa, and aged them: it put a vacancy (neutral, and +2) or a proton at each O, or a hydride beside each metal atom, relaxed, undid that and relaxed again, and kept forms that were over 0.04 eV lower with no O–O or metal–metal bond. A wider search can still find lower ones. A sputtered or ALD film isn't made so, and its structure may differ.", "known_errors": "A random sample of defects was repeated, across some tens of amorphous oxides of In or Sn with various other cations. At the same structures, 55 r²SCAN barriers differed in VASP by 0.04 eV (root mean square; 5% of their mean). Against the RPA at the same structures, 227 barriers differed by 14% of their mean in r²SCAN, 8% in HSE06, 7% in DD-PBE0 and 18% in HISS (root mean squares). On average r²SCAN's were 7% lower, and HISS's 7% higher. The following tests are of the same methods in amorphous In–Ga–Zn oxides, and not in this film. At 34 sites r²SCAN's search was repeated with twice the effort and another seed. Of their 50 lowest barriers, 37 stayed within 0.05 eV. The rest moved by a median of 24%, and three several-fold, mostly as the defect began in another form. At the full cutoff and with opposite finite differences, 12 hops' r²SCAN prefactors moved by 0.08 of a decade (root mean square; 20%), but the harmonic approximation itself wasn't tested. Converged again in cells eight times as large, in r²SCAN at the lower cutoff, 61 barriers moved by 0.10 eV (root mean square; 12% of their mean), and most where the defect rearranges the film widely. Nine more had saddles whose filled level lay over r²SCAN's conduction edge or within 0.3 eV of it, and at least four of those ionised. Even with their electrons kept at the defect, the nine fell by 25% on average (17% in HSE06 at those structures), and two by over 75%. ", "lab_check": "Nothing that this method gives for defects in this film has been checked against measurements. Against six measured amorphous oxides with Sn or Mg, HSE06's gaps were on average 31% too narrow, and HISS's and DD-PBE0's 12 and 15% off (root mean squares). What follows is of the same method in oxides of In, Ga and Zn alone. We found no measured barrier or rate that is known to be this defect's, so these values are unchecked. Models of films' anneals and transistors' drift that were built on like calculations have missed their tests against measurements.", "cell": {"atoms": "In50 Sb10 O100", "side_Å": 12.83, "film's_density_g/cm³": 6.74}, "site": "cell 2, site 114 (In3Sb), an O that was chosen at random, apart from its cell's others", "charges": [{"charge": "+2", "start": {"vacant_O_site_in_the_perfect_film": {"its_metals_(and_how_many_O_each_has)": "Sb at 1.97 Å (6 O), In at 2.14 Å (6 O), In at 2.39 Å (7 O), In at 2.48 Å (5 O)", "Bader_charge_e": -1.27, "electron's_potential_energy_over_the_mean_at_O_eV": -0.18}}, "search": "11 relaxations at neighbouring places, 14 NEBs and 13 saddles", "hops": [{"hop": "the vacancy moves", "saddles_on_the_way": 2, "film's_change": {"furthest_move": "O by 2.41 Å", "move_over_0.5_Å": "2 O and 1 Sb", "bonds_broken": "2 In–O and 1 Sb–O", "bonds_made": "3 In–O and 1 Sb–O"}, "saddle": {"its_unstable_mode_moves_most": "O", "moving_O's_metals": "Sb at 1.87 Å (5 O)", "atoms_within_3.5_Å_of_the_moving_O_xyz": "O 0.00 0.00 0.00; Sb -1.13 -0.62 -1.35; O 0.21 1.65 2.05; O -0.96 -2.53 -0.83; O -1.53 1.29 -2.01; In -1.67 0.75 2.45; In 2.59 -1.67 0.87; In 1.35 2.81 0.77; O 2.00 -2.32 -1.06; O -3.09 -0.76 -0.99; O 1.31 0.39 -3.07; O 0.98 -2.91 1.55; In -1.22 -2.97 1.27; In 2.85 0.87 -1.78; O -2.19 -1.39 2.30", "imaginary_wavenumber_cm⁻¹": 86}, "end": {"metals_about_the_emptied_site": "InSb"}, "end_over_the_start_eV": {"r²SCAN": 0.01, "HSE06": -0.07, "DD-PBE0": -0.07, "HISS": -0.11, "HSE06, relaxed": -0.08}, "barrier_eV": {"r²SCAN": 0.46, "HSE06": 0.41, "DD-PBE0": 0.42, "HISS": 0.43, "HSE06, relaxed": 0.4}, "barrier's_range_across_methods": {"eV": 0.06, "percent_of_their_mean": 14}, "repeats": [{"method": "Exact exchange with RPA correlation in our DFT code, on r²SCAN's orbitals, with a screening cutoff of 200 eV and at the same k-point and structures. The program warns of so coarse a mesh, but in one InGaZnO₄ cell a 2×2×2 one moved a level and two barriers by under 0.01 eV (about 1% of a barrier).", "barrier_eV": 0.42}], "zero-point_change_eV": 0.02, "rates": {"100 °C": {"prefactor_THz": 0.52, "log10_of_the_rate_per_second": {"r²SCAN": 5.5, "HSE06": 6.2, "DD-PBE0": 6.1, "HISS": 5.9, "HSE06, relaxed": 6.3}, "range_in_decades": 0.8}, "250 °C": {"prefactor_THz": 0.57, "log10_of_the_rate_per_second": {"r²SCAN": 7.3, "HSE06": 7.8, "DD-PBE0": 7.7, "HISS": 7.6, "HSE06, relaxed": 7.9}, "range_in_decades": 0.6}, "400 °C": {"prefactor_THz": 0.59, "log10_of_the_rate_per_second": {"r²SCAN": 8.3, "HSE06": 8.7, "DD-PBE0": 8.6, "HISS": 8.5, "HSE06, relaxed": 8.8}, "range_in_decades": 0.4}}}, {"hop": "the vacancy moves", "saddles_on_the_way": 2, "film's_change": {"furthest_move": "O by 1.68 Å", "move_over_0.5_Å": "13 O, 1 Sb and 2 In", "bonds_broken": "6 In–O and 2 Sb–O", "bonds_made": "5 In–O and 2 Sb–O"}, "saddle": {"its_unstable_mode_moves_most": "O", "moving_O's_metals": "In at 2.08 Å (6 O), In at 2.13 Å (6 O), In at 2.21 Å (6 O)", "atoms_within_3.5_Å_of_the_moving_O_xyz": "O 0.00 0.00 0.00; In 0.75 -1.92 -0.26; In 0.21 1.89 0.96; In -2.09 -0.33 -0.63; O -1.93 1.83 -0.01; Sb 0.89 0.54 -2.69; O 1.14 -1.35 -2.32; O -1.24 0.06 -2.71; O -1.47 -2.53 -0.62; O -1.25 1.71 2.59; O -2.84 -0.20 1.77; O 2.15 2.54 0.45; In -1.19 -0.43 3.23", "imaginary_wavenumber_cm⁻¹": 89}, "end": {"metals_about_the_emptied_site": "In3"}, "end_over_the_start_eV": {"r²SCAN": 0.21, "HSE06": 0.01, "DD-PBE0": 0.02, "HISS": -0.18, "HSE06, relaxed": 0.01}, "barrier_eV": {"r²SCAN": 0.62, "HSE06": 0.57, "DD-PBE0": 0.57, "HISS": 0.55, "HSE06, relaxed": 0.56}, "barrier's_range_across_methods": {"eV": 0.07, "percent_of_their_mean": 11}, "zero-point_change_eV": 0.01, "rates": {"100 °C": {"prefactor_THz": 5.4, "log10_of_the_rate_per_second": {"r²SCAN": 4.4, "HSE06": 5.1, "DD-PBE0": 5.0, "HISS": 5.3, "HSE06, relaxed": 5.2}, "range_in_decades": 0.9}, "250 °C": {"prefactor_THz": 6.0, "log10_of_the_rate_per_second": {"r²SCAN": 6.8, "HSE06": 7.3, "DD-PBE0": 7.3, "HISS": 7.5, "HSE06, relaxed": 7.4}, "range_in_decades": 0.6}, "400 °C": {"prefactor_THz": 6.2, "log10_of_the_rate_per_second": {"r²SCAN": 8.2, "HSE06": 8.6, "DD-PBE0": 8.5, "HISS": 8.7, "HSE06, relaxed": 8.6}, "range_in_decades": 0.5}}}, {"hop": "the vacancy moves", "saddles_on_the_way": 1, "film's_change": {"furthest_move": "O by 1.88 Å", "move_over_0.5_Å": "4 O and 1 In", "bonds_broken": "6 In–O and 1 Sb–O", "bonds_made": "3 In–O"}, "saddle": {"its_unstable_mode_moves_most": "O", "moving_O's_metals": "Sb at 1.86 Å (5 O), In at 2.06 Å (6 O)", "atoms_within_3.5_Å_of_the_moving_O_xyz": "O 0.00 0.00 0.00; Sb 0.37 1.26 1.31; In -0.68 -1.61 -1.09; O 1.88 1.98 -0.43; O -0.53 0.59 2.86; O 2.57 -0.87 -1.27; O -0.73 2.80 0.82; O -2.83 0.49 1.00; O -2.41 -0.60 -1.89; O 0.52 -3.11 -0.21; O 2.65 -0.77 1.55; O 0.79 -1.85 -2.72; In 1.55 -2.62 1.52; O 1.25 1.34 -2.93; O -2.24 -2.67 0.06", "imaginary_wavenumber_cm⁻¹": 99}, "end": {"metals_about_the_emptied_site": "In2Sb"}, "end_over_the_start_eV": {"r²SCAN": 0.4, "HSE06": 0.16, "DD-PBE0": 0.16, "HISS": -0.09, "HSE06, relaxed": 0.16}, "barrier_eV": {"r²SCAN": 0.71, "HSE06": 0.49, "DD-PBE0": 0.49, "HISS": 0.26, "HSE06, relaxed": 0.45}, "barrier's_range_across_methods": {"eV": 0.44, "percent_of_their_mean": 92}, "zero-point_change_eV": 0.05, "rates": {"100 °C": {"prefactor_THz": 2.8, "log10_of_the_rate_per_second": {"r²SCAN": 2.9, "HSE06": 5.9, "DD-PBE0": 5.8, "HISS": 8.9, "HSE06, relaxed": 6.3}, "range_in_decades": 6.0}, "250 °C": {"prefactor_THz": 3.9, "log10_of_the_rate_per_second": {"r²SCAN": 5.8, "HSE06": 7.9, "DD-PBE0": 7.9, "HISS": 10.1, "HSE06, relaxed": 8.2}, "range_in_decades": 4.3}, "400 °C": {"prefactor_THz": 4.5, "log10_of_the_rate_per_second": {"r²SCAN": 7.4, "HSE06": 9.0, "DD-PBE0": 9.0, "HISS": 10.7, "HSE06, relaxed": 9.3}, "range_in_decades": 3.3}}}]}, {"charge": "0", "start": {"vacant_O_site_in_the_perfect_film": {"its_metals_(and_how_many_O_each_has)": "Sb at 1.97 Å (6 O), In at 2.14 Å (6 O), In at 2.39 Å (7 O), In at 2.48 Å (5 O)", "Bader_charge_e": -1.27, "electron's_potential_energy_over_the_mean_at_O_eV": -0.18}, "trapped_electrons": {"of_the_highest_filled_level": "Sb with 4 O has 24% (and gains 1.02 e)"}}, "search": "12 relaxations at neighbouring places, 21 NEBs and 29 saddles", "ionising": "It can give electrons to the conduction band. In r²SCAN the lowest such way found has its top 0.19 eV over the start. That is only an upper bound, and has no rate, since the band lies well over its true edge at this k-point. That way is lower than any hop that was found at this charge, so in r²SCAN it would probably ionise first.", "hops": [{"hop": "the vacancy moves", "saddles_on_the_way": 3, "film's_change": {"furthest_move": "O by 3.31 Å", "move_over_0.5_Å": "12 O and 5 In", "bonds_broken": "12 In–O and 1 Sb–O", "bonds_made": "9 In–O and 1 Sb–O"}, "saddle": {"its_unstable_mode_moves_most": "O", "moving_O's_metals": "In at 2.08 Å (5 O), In at 2.26 Å (5 O), Sb at 2.35 Å (5 O)", "atoms_within_3.5_Å_of_the_moving_O_xyz": "O 0.00 0.00 0.00; In -1.64 -1.07 0.69; In 2.23 0.32 0.06; Sb -0.91 1.39 -1.66; O 1.90 -0.59 -1.78; O -0.77 -0.41 -2.59; O 0.73 2.44 -1.32; In 0.39 -2.15 -1.86; O -1.05 -2.86 -0.43; O -2.59 0.55 1.63; O 2.18 1.29 1.93; O -1.07 -2.25 2.32; O -0.13 3.25 1.26", "imaginary_wavenumber_cm⁻¹": 214}, "end": {"trapped_electrons": {"of_the_highest_filled_level": "Sb with 5 O has 26% (and gains 1.00 e)"}, "metals_about_the_emptied_site": "In2Sb"}, "end_over_the_start_eV": {"r²SCAN": 0.88, "HSE06": 0.81, "DD-PBE0": 0.81, "HISS": 0.73, "HSE06, relaxed": 0.82}, "barrier_eV": {"r²SCAN": 2.08, "HSE06": 2.6, "DD-PBE0": 2.67, "HISS": 3.41, "HSE06, relaxed": 2.61}, "barrier's_range_across_methods": {"eV": 1.33, "percent_of_their_mean": 50}, "zero-point_change_eV": -0.16, "rates": {"100 °C": {"prefactor_THz": 140000.0, "log10_of_the_rate_per_second": {"DD-PBE0": -19.0}}, "250 °C": {"prefactor_THz": 83000.0, "log10_of_the_rate_per_second": {"DD-PBE0": -8.8}}, "400 °C": {"prefactor_THz": 66000.0, "log10_of_the_rate_per_second": {"DD-PBE0": -3.2}}}, "notes": ["At the saddle, in r²SCAN, HSE06, HISS and relaxed HSE06, the highest filled level lies over the conduction edge or within 0.3 eV of it, so in a larger cell the band may take its electrons.", "At the saddle, the program warns of gap_may_close in relaxed HSE06.", "At the end, in r²SCAN, the highest filled level lies over the conduction edge or within 0.3 eV of it, so in a larger cell the band may take its electrons.", "Its prefactor is unusually large, as the modes are much softer at the saddle. The harmonic rate may be too high, or another of its saddles may limit it."]}], "notes": ["The search went on past any minimum in which its electrons stayed on the same two metals, or in the same lone pair of a Sn, Sb or Ge, and counted that as its own site."]}], "note_on_the_runs": "A run of rough relaxations has up to four, with the time of all and the steps of the longest.", "run_times": ["rough r²SCAN relaxations of a search, in our DFT code, 6 runs (159 atoms): 372 to 1,131 s each on 4 vCPUs (AMD EPYC, Intel Xeon).", "rough r²SCAN bands, with their saddles and descents, in our DFT code, 35 runs (159 atoms): 178 to 4,620 s each on 4 vCPUs (AMD EPYC, Intel Xeon).", "r²SCAN saddle search and single point, in our DFT code, 5 runs (159 atoms): 389 to 504 s each on 8 vCPUs (AMD EPYC, AMD EPYC 9755).", "single points in HSE06, DD-PBE0, HISS, with the search for lower states, in our DFT code, 8 runs (159 atoms): 36 to 190 s each on one H100.", "HSE06 saddle search and single point, in our DFT code, 4 runs (159 atoms): 32 to 39 s each on one H100.", "r²SCAN relaxation and single point, in our DFT code, 4 runs (159 atoms): 203 to 273 s each on 8 vCPUs (AMD EPYC, AMD EPYC 9755).", "HSE06 relaxation and single point, in our DFT code, 4 runs (159 atoms): 20 to 34 s each on one H100.", "the whole cell's rough r²SCAN force constants, by finite differences, in our DFT code, 7 runs (159 atoms): 152 to 195 s each on one H100.", "single point with r²SCAN, then the RPA, in our DFT code, 3 runs (159 atoms): 86 to 95 s each on one H100.", "single points in r²SCAN, HSE06, DD-PBE0, HISS, with the search for lower states, in our DFT code, 2 runs (159 atoms): 48 to 51 s each on one H100."]}